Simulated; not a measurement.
{"material": "Pnma Li₃PO₄(100) on P6₃/mmc LiNbO₂(0001)", "family": "junctions of semiconductors and insulators", "design": {"substrate": "LiNbO2", "film": "Li3PO4", "fit": 1}, "method": "One abrupt interface between two stoichiometric slabs in vacuum, at 0 K, with the film strained to the substrate. Indices are on the axes of each space group's standard setting. Each crystal was relaxed beforehand in r²SCAN+rVV10 in VASP. The learned potential PET-MAD ranked its faces and endings, and with D3 chose the arrangement, and but for magnetic metals and some other magnets set the film's thinning and inner displacements and each slab's far face, which DFT holds as they are. r²SCAN+rVV10 in our DFT code (PAW, 480 eV, dipole correction) relaxed up to 6 Å on each side of the interface, and the same atoms of each slab alone, for up to three pairs of endings. The values are those of the pair with the highest work of separation less the cost of its two cuts, which is the potential's less what the bare slabs gain in DFT. Band edges are those of the unstrained bulk crystals in HSE06, plus any spin–orbit shift from r²SCAN in VASP, lined up by the atoms' potentials in each slab's middle, and followed to the interface along any field there.", "check_against_measurements": {"summary": "The valence offsets were compared with published measurements on 103 pairs, whatever face was measured, and the conduction offsets on 40, many of them derived from measured gaps. They were 0.91 and 0.93 eV off (root mean square). Half of the valence offsets were within 0.38 eV, but 19 missed by over 1 eV, and the worst by 3.9 eV. Sorted afterwards, those with a face that is said to be made neutral by a partly filled plane, or with a warning of a field, did no better than predicting no change, and those with a gap of over 6 eV were about 1.2 eV off. The work and the dipole are unchecked. About a fifth of the library was added after this comparison: most of its magnets, ordered alloys and semimetals, every crystal of over 24 atoms, and those with Pr, Nd or a noble gas.", "properties": {"valence offset": {"bar": "missed, with a mean error in a change of 0.92 eV, against a bar of 0.35 and 1.76 for predicting no change", "least_change_taken_as_resolved": "0.95 eV"}, "conduction offset": {"bar": "missed, with a mean error in a change of 0.70 eV, against a bar of 0.35 and 1.42 for predicting no change", "least_change_taken_as_resolved": "0.95 eV"}}}, "warnings": ["Only those faces of Li₃PO₄ that have small cells were tried, so it may have one of lower energy.", "Nothing tests how far the two crystals would react in time, or whether this interface could be grown. Other faces, endings or oxygen contents can give very different values."], "caution": "Some of these results are doubtful; see the notes after them.", "substrate": {"formula": "LiNbO2", "space_group": "P6_3/mmc", "lattice_lengths_A": [2.896, 2.896, 10.366], "face": "(0001)", "cells_in_the_ending": 2, "outer_planes_before_relaxing": "Li, O₂ at 1.3 Å, Nb₂ at 2.6 Å", "on_the_relaxed_bare_face": "each element's outermost atom lies at a depth of 0.0 Å for Li, 0.9 Å for O and 2.2 Å for Nb", "hse06_gap_eV": 2.36, "r2scan_rvv10_gap_without_spin_orbit_coupling_eV": 1.85, "spin_orbit_coupling_included": true, "bare_ionisation_energy_eV": 1.78, "bare_electron_affinity_eV": -0.58}, "film": {"formula": "Li3PO4", "space_group": "Pnma", "lattice_lengths_A": [10.405, 6.064, 4.876], "face": "(100)", "cells_in_the_ending": 1, "outer_planes_before_relaxing": "Li₂O₂, LiPO at 0.8 Å, O at 1.2 Å, LiO at 2.4 Å", "on_the_relaxed_bare_face": "each element's outermost atom lies at a depth of 0.0 Å for O, 0.1 Å for Li and 0.7 Å for P", "note": "The lattice lengths are the unstrained crystal's, and the bare levels the strained film's.", "hse06_gap_eV": 7.96, "r2scan_rvv10_gap_without_spin_orbit_coupling_eV": 6.7, "spin_orbit_coupling_included": false, "bare_ionisation_energy_eV": 7.47, "bare_electron_affinity_eV": -0.5}, "fit": "1 cell of Li₃PO₄(100) on 4 of LiNbO₂(0001), with [001] along [01-10], in 29.1 Å² and 128 atoms; the film is strained by +2.9% and −4.5% in the plane and +1.3% along its normal", "values": {"valence_offset_eV": -4.49, "conduction_offset_eV": 1.12, "work_of_separation_J_per_m2": 1.26, "shortest_distance_across_A": 1.8, "interface_dipole_eV": 1.2, "alignment": "straddling (type I), with the lower conduction edge in LiNbO₂ and the higher valence edge in LiNbO₂"}, "standard_errors": {}, "definitions": {"valence_offset_eV": "The film's valence edge less the substrate's.", "conduction_offset_eV": "The film's conduction edge less the substrate's.", "work_of_separation_J_per_m2": "The energy to part the interface into two relaxed slabs, with the film still strained.", "shortest_distance_across_A": "The shortest distance between an atom of the substrate and one of the film.", "interface_dipole_eV": "How far joining raises the film's levels against the substrate's, from where a common vacuum level puts them."}, "search": ["the learned potential PET-MAD, with D3's dispersion, relaxed 32 placings, and has a work of separation of 1.59 J/m² for this one", "LiNbO₂(0001) is made neutral by a partly filled outer plane, and ends, before relaxing and in 2 cells of its face, in Li, O₂ at 1.3 Å, Nb₂ at 2.6 Å", "Li₃PO₄ ends, before relaxing and in one cell of its face, in Li₂O₂, LiPO at 0.8 Å, O at 1.2 Å, LiO at 2.4 Å"], "other_endings": [], "bonding": "shortest distance across 1.80 Å (O–Li, the film's atom first); contacts within 1.17 times their covalent radii and 0.7 Å of both atoms' shortest: O–Li 6.9 per nm² at 1.80 Å", "structure": {"cell_A": [[-4.344, -2.508, 0.0], [2.896, -5.016, 0.0], [0.0, 0.0, 53.76]], "symbols": "Li O O Nb Nb O O Li Li O O Nb Nb O O Li Li O O Nb Nb O O Li Li O O Nb Nb O O Li Li O O Nb Nb O O Li Li O O Nb Nb O O Li Li O O Nb Nb O O Li Li O O Nb Nb O O Li Li Li O O O P Li O O Li P O O O Li Li Li Li O O O P Li O O Li P O O O Li Li Li Li O O O P Li O O Li P O O O Li Li Li Li O O O P Li O O Li P O O O Li Li", "substrate_atoms": 64, "positions_from_the_learned_potential_A": [[-2.85, -4.99, 6.5], [0.03, -1.66, 7.34], [-1.47, -4.19, 7.41], [-1.46, -0.84, 8.66], [-2.88, -3.34, 8.72], [-0.01, -1.68, 10.0], [-1.43, -4.17, 10.03], [1.45, -2.51, 11.27], [-1.44, -2.5, 11.27], [-1.45, -0.84, 12.54], [-2.9, -3.34, 12.54], [0.0, -1.67, 13.86], [-1.45, -4.18, 13.86], [-1.45, -0.84, 15.18], [-2.9, -3.34, 15.18], [1.45, -2.51, 16.45], [-1.45, -2.51, 16.45], [0.0, -1.67, 17.72], [-1.45, -4.18, 17.72], [-1.45, -0.84, 19.04], [-2.9, -3.34, 19.04], [0.0, -1.67, 20.37], [-1.45, -4.18, 20.37], [1.44, -2.51, 21.64], [-1.44, -2.5, 21.64], [1.45, -5.85, 22.89], [-2.91, -3.35, 22.87], [0.01, -1.67, 24.22], [-1.46, -4.19, 24.19], [1.43, -5.86, 25.51], [-2.89, -3.34, 25.51], [-1.44, -2.49, 26.45], [-4.3, -2.49, 6.5], [1.48, -4.16, 7.34], [-2.92, -1.68, 7.41], [-0.01, -3.35, 8.66], [-1.44, -5.85, 8.72], [1.44, -4.19, 10.0], [-2.88, -1.66, 10.03], [0.0, -0.01, 11.27], [0.01, -5.01, 11.27], [0.0, -3.34, 12.54], [-1.45, -5.85, 12.54], [1.45, -4.18, 13.86], [0.0, -6.69, 13.86], [0.0, -3.34, 15.18], [-1.45, -5.85, 15.18], [0.0, 0.0, 16.45], [0.0, -5.02, 16.45], [1.45, -4.18, 17.72], [0.0, -6.69, 17.72], [0.0, -3.34, 19.04], [-1.45, -5.85, 19.04], [1.45, -4.18, 20.37], [0.0, -6.69, 20.37], [-0.01, -0.0, 21.64], [0.0, -5.01, 21.64], [0.0, -3.34, 22.89], [-1.46, -5.86, 22.87], [1.46, -4.17, 24.22], [-0.02, -6.7, 24.19], [-0.02, -3.35, 25.52], [-1.44, -5.84, 25.51], [0.02, -5.01, 26.45], [0.36, -4.76, 47.15], [-1.05, -2.32, 47.16], [1.93, -3.69, 47.26], [0.67, -1.51, 47.26], [-1.25, -4.07, 46.54], [-2.6, -4.85, 46.55], [-0.11, -0.06, 46.34], [-1.91, -1.1, 46.05], [1.3, -2.59, 45.08], [-0.45, -3.6, 44.81], [0.52, -6.39, 44.61], [-3.71, -2.14, 44.62], [0.35, -5.04, 43.87], [-1.3, -2.19, 43.87], [1.98, -3.87, 43.84], [0.53, -1.36, 43.83], [-0.2, -5.12, 42.05], [-1.65, -2.63, 42.05], [-2.04, -5.95, 42.0], [-3.27, -3.8, 42.0], [-0.1, -3.4, 41.23], [1.24, -2.63, 41.25], [-1.17, -7.36, 41.06], [0.56, -6.36, 40.8], [-2.63, -4.86, 39.81], [-0.91, -3.86, 39.56], [1.03, -6.09, 39.37], [2.37, -5.32, 39.38], [-0.04, -5.27, 38.61], [-1.7, -2.41, 38.62], [-1.87, -6.11, 38.56], [-3.33, -3.58, 38.56], [0.29, -4.83, 36.78], [-1.15, -2.34, 36.78], [1.92, -3.66, 36.73], [0.69, -1.51, 36.73], [-1.25, -4.06, 35.96], [-2.59, -4.83, 35.98], [2.72, -5.11, 35.79], [0.99, -6.11, 35.53], [1.28, -2.6, 34.54], [-0.45, -3.6, 34.29], [0.51, -6.39, 34.1], [-0.82, -7.16, 34.11], [0.35, -5.05, 33.34], [-1.31, -2.19, 33.34], [1.97, -3.88, 33.29], [0.52, -1.36, 33.29], [-0.23, -5.13, 31.58], [-1.66, -2.66, 31.57], [-2.05, -5.96, 31.4], [-3.29, -3.81, 31.4], [-0.14, -3.42, 30.73], [1.19, -2.65, 30.68], [-1.18, -7.37, 30.5], [-2.26, -1.31, 30.38], [-2.75, -4.93, 29.2], [-1.01, -3.93, 29.15], [1.01, -6.11, 28.92], [2.34, -5.34, 28.77], [-0.12, -5.31, 28.22], [-1.76, -2.46, 28.22], [-1.9, -6.13, 27.96], [-3.36, -3.6, 27.96]], "relaxed_positions_A": [[-2.85, -4.99, 6.5], [0.03, -1.66, 7.34], [-1.47, -4.19, 7.41], [-1.46, -0.84, 8.66], [-2.88, -3.34, 8.72], [-0.01, -1.68, 10.0], [-1.43, -4.17, 10.03], [1.45, -2.51, 11.27], [-1.44, -2.5, 11.27], [-1.45, -0.84, 12.54], [-2.9, -3.34, 12.54], [0.0, -1.67, 13.86], [-1.45, -4.18, 13.86], [-1.45, -0.84, 15.18], [-2.9, -3.34, 15.18], [1.45, -2.51, 16.45], [-1.45, -2.51, 16.45], [0.0, -1.67, 17.72], [-1.45, -4.18, 17.72], [-1.45, -0.84, 19.04], [-2.9, -3.34, 19.04], [0.0, -1.67, 20.37], [-1.45, -4.18, 20.37], [1.44, -2.51, 21.64], [-1.44, -2.5, 21.64], [1.45, -5.85, 22.92], [-2.9, -3.35, 22.91], [0.01, -1.67, 24.25], [-1.46, -4.19, 24.23], [1.43, -5.86, 25.55], [-2.89, -3.34, 25.56], [-1.43, -2.49, 26.46], [-4.3, -2.49, 6.5], [1.48, -4.16, 7.34], [-2.92, -1.68, 7.41], [-0.01, -3.35, 8.66], [-1.44, -5.85, 8.72], [1.44, -4.19, 10.0], [-2.88, -1.66, 10.03], [0.0, -0.01, 11.27], [0.01, -5.01, 11.27], [0.0, -3.34, 12.54], [-1.45, -5.85, 12.54], [1.45, -4.18, 13.86], [0.0, -6.69, 13.86], [0.0, -3.34, 15.18], [-1.45, -5.85, 15.18], [0.0, 0.0, 16.45], [0.0, -5.02, 16.45], [1.45, -4.18, 17.72], [0.0, -6.69, 17.72], [0.0, -3.34, 19.04], [-1.45, -5.85, 19.04], [1.45, -4.18, 20.37], [0.0, -6.69, 20.37], [-0.01, -0.0, 21.64], [0.0, -5.01, 21.64], [0.0, -3.34, 22.92], [-1.46, -5.86, 22.91], [1.46, -4.18, 24.25], [-0.01, -6.69, 24.23], [-0.01, -3.35, 25.56], [-1.44, -5.84, 25.56], [0.02, -5.0, 26.46], [0.36, -4.76, 47.13], [-1.05, -2.33, 47.14], [1.92, -3.69, 47.24], [0.66, -1.51, 47.24], [-1.26, -4.07, 46.52], [-2.61, -4.85, 46.53], [-0.11, -0.07, 46.33], [-1.91, -1.1, 46.03], [1.3, -2.6, 45.06], [-0.46, -3.61, 44.79], [0.52, -6.39, 44.59], [-3.71, -2.14, 44.6], [0.34, -5.05, 43.85], [-1.3, -2.19, 43.85], [1.97, -3.88, 43.82], [0.53, -1.37, 43.81], [-0.21, -5.12, 42.04], [-1.65, -2.64, 42.03], [-2.04, -5.96, 41.98], [-3.28, -3.8, 41.98], [-0.1, -3.4, 41.22], [1.23, -2.63, 41.23], [-1.18, -7.37, 41.04], [0.55, -6.37, 40.78], [-2.64, -4.86, 39.79], [-0.91, -3.87, 39.54], [1.03, -6.09, 39.35], [2.36, -5.32, 39.36], [-0.04, -5.28, 38.6], [-1.7, -2.41, 38.6], [-1.87, -6.11, 38.54], [-3.33, -3.58, 38.54], [0.29, -4.84, 36.76], [-1.15, -2.35, 36.76], [1.92, -3.67, 36.71], [0.68, -1.51, 36.71], [-1.26, -4.07, 35.95], [-2.59, -4.84, 35.96], [2.71, -5.12, 35.77], [0.99, -6.12, 35.51], [1.27, -2.61, 34.52], [-0.45, -3.6, 34.27], [0.51, -6.39, 34.08], [-0.83, -7.17, 34.09], [0.34, -5.06, 33.33], [-1.32, -2.2, 33.32], [1.97, -3.89, 33.27], [0.52, -1.36, 33.27], [-0.24, -5.13, 31.53], [-1.66, -2.66, 31.53], [-2.05, -5.96, 31.39], [-3.29, -3.81, 31.39], [-0.14, -3.42, 30.73], [1.2, -2.65, 30.65], [-1.17, -7.37, 30.44], [-2.25, -1.3, 30.38], [-2.75, -4.93, 29.17], [-1.01, -3.93, 29.12], [1.01, -6.11, 28.9], [2.34, -5.34, 28.74], [-0.13, -5.32, 28.22], [-1.77, -2.47, 28.22], [-1.9, -6.14, 27.82], [-3.37, -3.59, 27.82]], "largest_force_eV_per_A": 0.043}, "notes_on_the_results": {"warnings": ["Alone, the slab of LiNbO₂ has states deep in its gap, as a face that isn't fully reconstructed does. Its bare levels, the dipole and the work may therefore be far from a real surface's, and so may the line-up where the crystals hardly bond."]}, "run_times": ["structure search with the learned potential PET-MAD and D3 (128 atoms): 222 s on 16 vCPUs (Intel Xeon).", "r²SCAN+rVV10 potentials and edges of a bulk crystal in our DFT code, 2 runs (8 to 32 atoms): 7 to 8 s each on 16 vCPUs (AMD EPYC).", "HSE06 band edges of a bulk crystal in our DFT code (8 atoms): 5 s on 16 vCPUs (AMD EPYC).", "HSE06 band edges of a bulk crystal in our DFT code (32 atoms): 6 s on 60 vCPUs (AMD EPYC).", "r²SCAN+rVV10 relaxation of a slab in our DFT code (128 atoms): 579 s on 16 vCPUs (Intel Xeon).", "r²SCAN+rVV10 single point of a slab in our DFT code, 2 runs (64 to 128 atoms): 24 to 70 s each on 16 vCPUs (Intel Xeon).", "r²SCAN+rVV10 relaxation of a slab in our DFT code (64 atoms): 149 s on 16 vCPUs (Intel Xeon).", "r²SCAN+rVV10 single point of a slab in our DFT code (64 atoms): 38 s on 16 vCPUs (AMD EPYC).", "r²SCAN+rVV10 relaxation of a slab in our DFT code (64 atoms): 45 s on 16 vCPUs (Intel Xeon)."]}